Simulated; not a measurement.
{"material": "amorphous Si₇₉Y₂₁ oxynitride with 9% N", "family": "silicate, aluminate and oxynitride glasses", "design": {"Al": 0, "Mg": 0, "Sr": 0, "La": 0, "Y": 21, "Sc": 0, "Ta": 0, "Ti": 0, "nitrogen": 9}, "nominal_atomic_percent": {"Si": 28.08, "Y": 7.46, "O": 58.66, "N": 5.8}, "method": "One small cell of this glass, which a learned potential quenched from the melt. r²SCAN in the DFT code relaxed the atoms without spin, in a cell whose volume the potential had set, and HSE06 was run on the result. A gap lies between a cell's highest filled and lowest empty levels at Γ, so tail and defect states count. The formation energy is from the elements' crystals and O₂ and N₂ molecules, with no correction. The quench is many orders of magnitude faster than any real melt's, and the glass has no hydrogen or pores, so a deposited film may be denser or lighter. This composition may crystallise, unmix or lose nitrogen when it is really melted.", "check_against_measurements": "None of these values has been checked against measurements.", "atoms_in_the_cell": {"N": 5, "O": 46, "Si": 23, "Y": 5}, "shows_crystalline_order": false, "formation_energy_ev_per_atom": -2.851, "r2scan_gap_ev": 4.846, "hse06_gap_ev": 5.805, "relaxation": {"converged": true, "steps": 8, "energy_change_ev": -0.097, "largest_force_left_ev_per_angstrom": 0.045}, "structure_from_the_learned_potential": {"cubic_cell_side_angstrom": 10.354, "positions_angstrom": {"N": [[2.048, 3.756, 5.412], [3.88, 8.118, 5.736], [7.622, 10.213, 3.233], [5.417, 9.309, 9.261], [9.617, 5.344, 9.308]], "O": [[7.836, 3.485, 4.372], [1.94, 7.873, 7.687], [7.565, 1.664, 6.051], [7.898, 3.848, 0.474], [6.325, 5.648, 3.092], [7.689, 10.278, 8.128], [8.334, 6.497, 1.085], [2.694, 7.418, 0.265], [5.712, 3.533, 9.398], [4.183, 5.356, 5.221], [5.354, 0.188, 1.997], [5.862, 2.934, 1.767], [7.511, 9.368, 0.484], [6.979, 1.397, 10.264], [10.244, 10.077, 3.711], [6.179, 7.7, 7.132], [7.119, 7.26, 9.405], [8.85, 7.772, 3.706], [1.267, 3.173, 0.565], [4.544, 5.478, 0.77], [3.168, 2.789, 9.157], [2.362, 9.433, 3.002], [4.529, 6.698, 8.847], [6.219, 7.806, 4.561], [0.698, 3.292, 8.386], [0.62, 2.803, 3.098], [5.987, 10.022, 6.003], [4.548, 2.939, 4.382], [4.058, 6.966, 3.286], [10.075, 2.254, 5.474], [1.491, 9.296, 5.573], [8.749, 3.849, 7.038], [3.123, 0.081, 10.089], [1.873, 6.503, 4.952], [1.985, 1.196, 4.552], [10.114, 4.972, 4.666], [2.281, 4.726, 2.445], [6.004, 8.089, 1.964], [5.03, 1.271, 8.405], [0.554, 5.495, 7.061], [2.355, 5.19, 9.473], [4.433, 3.478, 6.993], [9.972, 4.797, 1.719], [8.573, 9.563, 5.705], [3.284, 10.091, 7.423], [9.649, 8.265, 9.923]], "Si": [[4.601, 2.833, 8.448], [2.589, 8.849, 6.636], [8.231, 7.802, 0.06], [8.611, 2.919, 5.686], [5.533, 8.453, 5.876], [3.441, 6.762, 4.826], [3.595, 6.17, 10.086], [8.945, 5.062, 0.421], [1.071, 5.209, 5.521], [3.772, 3.779, 5.545], [9.964, 4.448, 7.946], [4.057, 10.339, 8.811], [7.507, 0.095, 6.505], [1.443, 10.05, 4.147], [1.844, 3.596, 9.489], [6.567, 2.938, 0.307], [5.712, 7.107, 3.216], [1.003, 3.901, 2.0], [5.766, 7.705, 8.681], [6.819, 10.342, 9.497], [6.674, 9.621, 2.031], [8.837, 9.334, 4.063], [1.093, 2.519, 4.637]], "Y": [[6.378, 1.809, 3.675], [4.418, 4.468, 2.586], [3.589, 9.182, 1.376], [8.565, 5.688, 3.447], [0.866, 7.053, 9.19]]}}, "structure_relaxed_by_dft": {"cubic_cell_side_angstrom": 10.354, "positions_angstrom": {"N": [[2.044, 3.755, 5.395], [3.876, 8.109, 5.724], [7.61, 10.214, 3.256], [5.395, 9.319, 9.273], [9.643, 5.332, 9.308]], "O": [[7.844, 3.473, 4.384], [1.96, 7.864, 7.691], [7.57, 1.651, 6.044], [7.909, 3.841, 0.49], [6.351, 5.67, 3.083], [7.675, 10.298, 8.138], [8.342, 6.496, 1.07], [2.707, 7.421, 0.279], [5.749, 3.524, 9.382], [4.185, 5.326, 5.192], [5.358, 0.215, 1.962], [5.864, 2.947, 1.765], [7.498, 9.359, 0.497], [6.97, 1.392, 10.267], [10.244, 10.054, 3.706], [6.168, 7.723, 7.134], [7.092, 7.249, 9.409], [8.846, 7.766, 3.71], [1.243, 3.178, 0.555], [4.55, 5.445, 0.74], [3.206, 2.807, 9.231], [2.387, 9.434, 3.041], [4.497, 6.715, 8.841], [6.213, 7.82, 4.573], [0.753, 3.295, 8.349], [0.608, 2.804, 3.091], [5.985, 10.035, 6.0], [4.551, 2.919, 4.389], [4.071, 6.935, 3.287], [10.071, 2.229, 5.458], [1.465, 9.293, 5.59], [8.779, 3.823, 7.042], [3.079, 0.078, 10.045], [1.879, 6.503, 4.964], [1.972, 1.192, 4.539], [10.119, 4.958, 4.67], [2.284, 4.715, 2.429], [5.968, 8.122, 1.987], [5.017, 1.271, 8.406], [0.554, 5.503, 7.057], [2.348, 5.202, 9.48], [4.421, 3.471, 7.002], [9.978, 4.813, 1.723], [8.573, 9.552, 5.715], [3.326, 10.065, 7.385], [9.618, 8.287, 9.907]], "Si": [[4.612, 2.833, 8.465], [2.584, 8.834, 6.632], [8.219, 7.8, 0.049], [8.623, 2.904, 5.691], [5.52, 8.472, 5.872], [3.449, 6.744, 4.822], [3.587, 6.171, 10.093], [8.959, 5.059, 0.413], [1.068, 5.209, 5.521], [3.769, 3.758, 5.542], [9.995, 4.438, 7.944], [4.043, 10.347, 8.795], [7.507, 0.088, 6.514], [1.438, 10.046, 4.159], [1.854, 3.609, 9.49], [6.578, 2.941, 0.308], [5.72, 7.115, 3.224], [1.006, 3.899, 1.99], [5.738, 7.717, 8.686], [6.805, 10.332, 9.509], [6.661, 9.642, 2.043], [8.835, 9.334, 4.074], [1.081, 2.521, 4.625]], "Y": [[6.379, 1.82, 3.685], [4.414, 4.491, 2.592], [3.572, 9.221, 1.363], [8.588, 5.685, 3.444], [0.874, 7.091, 9.215]]}}, "run_times": ["a learned potential's quench at 7 K/ps in LAMMPS, 4 melts to a run, 4 runs (397 to 402 atoms): 4,011 to 4,076 s each on 4 vCPUs (AMD EPYC).", "a learned potential's quench of 6 small cells in LAMMPS (79 atoms): 309 s on 4 vCPUs (AMD EPYC).", "r²SCAN relaxation, 6 runs (79 to 81 atoms): 27 to 59 s each on 16 vCPUs (AMD EPYC, Intel Xeon).", "r²SCAN single point, 6 runs (79 to 81 atoms): 7 to 13 s each on 16 vCPUs (AMD EPYC, Intel Xeon).", "HSE06 single point, 6 runs (79 to 81 atoms): 11 to 14 s each on 16 vCPUs (AMD EPYC)."]}